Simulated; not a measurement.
{"title": "Diffusion of Cd through W₂C, as an interstitial", "series": ["Cd in conducting carbides, between the sites", "Guests in W₂C, between the sites"], "method": "Plane-wave PAW DFT in our DFT code, in a neutral periodic cell of the ideal crystal, of fixed size, at 0 K, with no zero-point energy or spin–orbit coupling. The learned potential PET-OMat-S 1.0 proposed starting structures, and gives none of the values. r²SCAN relaxed them with quicker settings: a 2×2×2 k-mesh, a smearing of 0.2 eV, coarser grids, larger cores for a host's late metals, and plane waves that fade out around 390 eV. r²SCAN's energies are single points at those structures, on a 6×6×6 mesh (interpolated from a coarser one) with that cutoff at 390 eV and a search for lower electronic and magnetic states, and are extrapolated from a smearing of 0.1 eV to none. PBEsol, RPBE and optB86b-vdW gave single points on the coarse mesh, with spin only where r²SCAN has moments and with those structures stretched to each one's own lattice, and take r²SCAN's correction for the mesh.", "search": "The potential found 32 forms and tried 117 paths between them. r²SCAN then made 28 relaxations, screened the saddles that could matter by single points, and made 11 climbing-image elastic bands, from bent starts. No saddle's vibrations were calculated. The search lets the guest push out a host atom that stays near, but adds no other defect to the ideal crystal. This is diffusion through the perfect lattice, while in a real film grain boundaries are often much faster.", "definitions": "The migration barrier is the highest saddle of the lowest path found on which the guest can travel without end, over the defect's lowest form. The highest saddle over the guest's own element is the solution energy plus the barrier. The guest comes from hexagonal close-packed Cd. The host's formation energy takes its carbon from diamond. A relaxation volume is by how much the defect would swell the crystal at a fixed shape (which the bulk modulus also assumes), and directions are on the conventional cell's three axes.", "known_errors": "Interstitials' barriers in compounds haven't been checked against measurements. In tests, a final mesh 1.6 times as dense moved 9 barriers by 0.01 eV on average (0.4% of their size, and 0.03 eV at most), and 21 vacancies' formation energies by 0.03 eV on average (1.4% of their size, and 0.13 eV at most). Cells of twice the size moved 14 barriers by 0.09 eV on average (3.0% of their size, and 0.39 eV at most), and 12 vacancies' formation energies by 0.07 eV on average (2.3% of their size, and 0.29 eV at most). VASP in our DFT code's place moved 7 barriers by 0.01 eV on average (0.3% of their size, and 0.02 eV at most), and 4 vacancies' formation energies by 0.01 eV on average (0.3% of their size, and 0.02 eV at most). The search can miss a lower path or form. Of 53 routes that a test searched again, twice as hard and with other potentials, 4 ended with a saddle or a resting form over 0.1 eV lower, and 2 with one that much higher, by up to 23% of the barrier. ", "host": {"name": "W₂C", "structure": "ε-Fe₂N type, a hexagonal metal with half its octahedral holes filled", "space_group": "P-31m (162)", "r²SCAN lattice constants, Å": [5.226, 5.226, 4.745], "r²SCAN bulk modulus, GPa": 352, "supercell": "108 sites, at least 11.48 Å from their images", "formation energy, eV per atom": {"r²SCAN": -0.03, "PBEsol": -0.08, "RPBE": -0.05, "optB86b-vdW": -0.07}, "r²SCAN mean Bader charges, e": {"W": 0.89, "C": -1.78}, "r²SCAN chemical potentials, in eV from the pure elements'": {"W-rich": {"W": 0.0, "C": -0.08}, "C-rich": {"W": -0.04, "C": 0.0}}}, "values": {"migration barrier, eV": {"r²SCAN": 1.26, "PBEsol": 1.31, "RPBE": 1.17, "optB86b-vdW": 1.28}, "solution energy, eV": {"r²SCAN": 7.25, "PBEsol": 7.05, "RPBE": 7.34, "optB86b-vdW": 6.87}, "highest saddle over the guest's own element, eV": {"r²SCAN": 8.51, "PBEsol": 8.36, "RPBE": 8.51, "optB86b-vdW": 8.15}, "directions": "That barrier is for travel within the (0 0 1) plane or any equivalent.", "migration barrier in all three dimensions, eV": {"r²SCAN": 2.97, "PBEsol": 3.27, "RPBE": 2.88, "optB86b-vdW": 3.13}, "agreement": "r²SCAN, PBEsol, RPBE and optB86b-vdW put the migration barrier from 1.17 to 1.31 eV, a spread of 11% of r²SCAN's value."}, "rates": {"about": "Each is log₁₀ of a rate in s⁻¹, as ν exp(−E/kT) with that functional's energy. ν is 1.4 THz, the frequency in a sine-shaped well of the limiting hop's r²SCAN height, length and mass. That leaves out the entropy and the number of equivalent hops, which can add two or more decades, and an error of 0.1 eV is 0.75 decades at 400 °C.", "one interstitial's passages over the highest saddle": {"100 °C": {"r²SCAN": -4.9, "PBEsol": -5.5, "RPBE": -3.6, "optB86b-vdW": -5.1}, "400 °C": {"r²SCAN": 2.7, "PBEsol": 2.3, "RPBE": 3.4, "optB86b-vdW": 2.6}, "800 °C": {"r²SCAN": 6.2, "PBEsol": 6.0, "RPBE": 6.7, "optB86b-vdW": 6.1}}}, "the lowest form, in r²SCAN": {"form": "The guest lies off the sites, 2.11 Å from the nearest.", "guest's nearest atoms' distances, Å": {"C": [2.34, 2.34, 2.99, 2.99, 2.99, 2.99, 2.99, 2.99], "W": [2.55, 2.55, 2.55, 2.55, 2.55, 2.55]}, "guest's Bader charge, e": 0.14, "guest's Bader volume, Å³": 13.2, "guest's moment, μB": 0.0, "relaxation volume, Å³": 17.2, "atoms around the guest (x y z from it, Å)": "C 0.00 0.00 2.34; C 0.00 0.00 -2.34; W 1.05 1.81 1.46; W -2.10 0.00 1.46; W 1.05 -1.81 1.46; W -1.05 1.81 -1.46; W 2.10 0.00 -1.46; W -1.05 -1.81 -1.46; C 2.59 -1.49 0.00; C 0.00 -2.99 0.00; C -2.59 1.49 0.00; C 2.59 1.49 0.00; C 0.00 2.99 0.00; C -2.59 -1.49 0.00"}, "the highest saddle, in r²SCAN": {"on a hop in which": "the guest moves 1.58 Å and an atom of W moves 1.1 Å", "guest's nearest atoms' distances, Å": {"W": [2.43, 2.43, 2.56, 2.58, 2.84, 2.85, 2.89, 3.03], "C": [2.51, 2.65, 2.8, 2.8, 2.96]}, "guest's Bader charge, e": -0.08, "guest's Bader volume, Å³": 14.0, "guest's moment, μB": 0.0, "relaxation volume, Å³": 19.7, "atoms around the guest (x y z from it, Å)": "W -1.19 1.03 -1.85; W 0.35 -1.64 1.76; C 0.89 0.56 2.28; W -0.03 2.31 1.11; W 1.84 -1.03 -1.48; C 0.93 -2.47 -0.11; C -1.76 2.17 -0.15; C 0.85 0.63 -2.60; W -0.83 -2.37 -1.34; W -2.59 0.61 1.01; W 2.62 0.61 1.07; C -1.67 -0.96 2.26; W 1.71 2.09 -1.37; C -1.76 -0.86 -2.59"}, "path": {"about": "Energies here are r²SCAN's with the quicker settings, over form A, which is the lowest with the final ones. These hops can be repeated without end, and each round advances the guest by 2.61 Å along [0 1 0] on average.", "forms": {"A": {"energy, eV": 0.0, "form": "The guest lies off the sites, 2.11 Å from the nearest."}, "B": {"energy, eV": 1.15, "form": "The guest lies off the sites, 0.99 Å from the nearest. Empty or shared site: W (1.0 Å from the guest). An atom of W (2.5 Å from the guest) lies off the sites, 2.2 Å from an atom of C."}, "C": {"energy, eV": 1.29, "form": "The guest lies off the sites, 2.09 Å from the nearest."}}, "hops": [{"from": "B", "to": "C", "in which": "the guest moves 1.58 Å and an atom of W moves 1.1 Å", "top, eV": 1.35}, {"from": "C", "to": "B", "in which": "the guest moves 1.58 Å and an atom of W moves 1.1 Å", "top, eV": 1.35}]}, "run_times": ["r²SCAN relaxation of the perfect supercell, in our DFT code (108 atoms): 67 s on 16 vCPUs (AMD EPYC).", "r²SCAN single points at the full cutoff, on the fine mesh with a search for lower electronic states, and on the coarse mesh, in our DFT code (108 atoms): 390 s on 32 vCPUs (AMD EPYC).", "single points in PBEsol, RPBE, optB86b-vdW, in our DFT code (108 atoms): 149 s on 8 vCPUs (AMD EPYC).", "relaxations of a reference crystal or molecule in each functional, in our DFT code, 8 runs (1 to 9 atoms): 4 to 70 s each on 8 vCPUs (AMD EPYC, AMD EPYC 9755, Intel Xeon 6975P-C).", "a search for forms and paths with the learned potential PET-OMat-S 1.0, which only proposes structures, 2 runs (109 atoms): 1,276 to 1,478 s each on 8 vCPUs (AMD EPYC).", "a stretch of the search for the lowest path, which is many r²SCAN relaxations and elastic bands, in our DFT code (109 atoms): 309 s on one H100.", "r²SCAN single points at the full cutoff, on the fine mesh with a search for lower electronic states, and on the coarse mesh, in our DFT code, 3 runs (109 atoms): 27 to 39 s each on one H100.", "single points in PBEsol, RPBE, optB86b-vdW, in our DFT code (109 atoms): 19 s on one H100."]}